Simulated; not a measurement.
{"property": "nucleation of a metal on a surface: a small cluster, flat against heaped", "metal": "W", "atoms": 4, "substrate": "bare Si(100), with buckled dimers (p(2×2))", "series": ["W clusters on bare Si(100), with buckled dimers (p(2×2)), by the number of atoms", "Clusters of 4 atoms on bare Si(100), with buckled dimers (p(2×2)), by the metal", "Clusters of 4 W atoms, by the substrate"], "slab": "The slab was cut from the bulk crystal, with 7 atomic layers and an H-capped back. The lowest 2 layers and their H are held. Its cell has 72 atoms. The p(2×2) buckling stands in for the real face's closely related c(4×2).", "method": "Plane-wave PAW DFT, with a dipole correction, a 2×2 k-mesh shifted off Γ and 0.03 eV of Gaussian smearing, from which the energies are extrapolated to none. r²SCAN+rVV10 (cutoff 510 eV) chose the structures. PBEsol (510 eV) and rev-vdW-DF2 (510 eV) relaxed those again wherever they give a value, with no wider search. All are on r²SCAN+rVV10's lattice. HSE06+D3(BJ) (510 eV) gives single points on r²SCAN+rVV10's structures. In the DFT code each final energy had a search for lower electronic states with collinear spins, which doesn't try every magnetic order. There is no spin–orbit, zero-point or thermal term, and no vibrations were calculated. The free atom is in each method's lowest state, which needn't be the real atom's.", "search": "The learned potentials PET-MAD-S v1.6.0 and PET-OMat-S v1.0.0 (with D3) and a third one relaxed 562 random, grown and altered starts, some of them as deep as the lone adatom, and any that split or came within 4.3 Å of its periodic image was dropped. r²SCAN+rVV10 at 450 eV on a 1×1 k-mesh shifted off Γ began to relax 28 of their low structures, and went on with 6, of which 4 had the full settings. A potential also chose some of the relaxations' steps, but every structure here ends on DFT's own forces (at most 0.06 eV/Å, or 0.08 in the other relaxed methods). The lone adatom was relaxed from a structure that another search had found.", "definitions": "A cluster is heaped if an atom sits on top of others, or stands over 1.2 Å above one and clearly further from the slab, so an upright one counts. Any other is called flat, and can be tilted, puckered or even three-dimensional. Either may be a saddle. One under which a bond of the slab has parted counts apart, as reacted. Reactions, alloying and defects weren't searched for. But for their difference, the energies are of the lower of flat and heaped, and a positive binding is a gain.", "known_errors": "This method missed our own marks against measurements. In r²SCAN+rVV10, dimers' binding on metals had a median error of 47% (0.09 eV; always guessing the measured median gives 34%), too strong in 6 of 14, with the right sign in 10 of 11 changes over 0.1 eV. Lone atoms' binding, nearly all on metals, had a median error of 26% (0.53 eV; always guessing the measured median gives 15%), too strong in 21 of 26, with the right sign in 48 of 62 changes over 0.1 eV. Whether the flat cluster of six is the lower gave the observed wetting in 50 of 59 pairs, and wrongly said 'wets' in 9 and 'does not wet' in 0, while guessing that metals alone are wetted gets 50. No nitride, silica or passivated face was among these. A search of twice the effort from another seed, on 25 random pairs of this sort, ended over 0.1 eV lower for 8 of 129 structures and as much higher for 1 (by at most 1.2 eV, or 11% of that one's binding against free atoms). It found 6 forms that the first hadn't, and missed 3. With a denser mesh (and a metal one layer thicker) or a wider sheet, the binding per atom of 12 clusters of four against free atoms moved by at most 0.09 eV (2%). Heaped less flat moved by at most 0.11 eV (10% of its mean size), but for one case whose new search missed the lowest heap, by 2.0 eV.", "doubts": ["Some of these results are doubtful; see the notes after them."], "note": "Its flat form's atoms differ in height by 1.8 Å, so that form isn't a level layer.", "energies_eV": {"binding per atom, against lone adatoms": {"r²SCAN+rVV10": 0.54, "PBEsol": 0.46, "HSE06+D3(BJ)": 0.76}, "binding of the last atom, against a lone adatom": {"r²SCAN+rVV10": 1.36, "PBEsol": 1.26}, "energy per atom over the bulk metal": {"r²SCAN+rVV10": 1.96, "PBEsol": 1.77, "rev-vdW-DF2": 1.83}, "binding per atom, against free atoms": {"r²SCAN+rVV10": 6.4, "PBEsol": 7.37, "rev-vdW-DF2": 6.91, "HSE06+D3(BJ)": 6.31}, "binding against two clusters, of 2 and 2 atoms": {"r²SCAN+rVV10": 1.53, "PBEsol": 2.32, "rev-vdW-DF2": 2.17, "HSE06+D3(BJ)": 1.71}}, "agreement_on_the_sign": {"binding per atom, against lone adatoms": "all 3 methods agree"}, "reacted_over_the_lowest_intact_in_r²SCAN+rVV10_eV": -0.37, "structures_in_r²SCAN+rVV10": {"surface_cell_ang": [[10.87, 0.0], [0.0, 10.87]], "flat": {"shape": "three-dimensional", "raised_atoms": 0, "distances_between_neighbours_ang": [2.42, 2.59, 2.59, 2.59, 2.59, 2.91], "each_atom's_nearest_in_the_slab_ang": ["Si 2.54, Si 2.54, Si 2.58", "Si 2.53, Si 2.61, Si 2.61, Si 2.77, Si 2.77", "Si 2.54, Si 2.54, Si 2.58", "Si 2.53, Si 2.61, Si 2.61, Si 2.77, Si 2.77"], "heights_over_the_clean_slab's_highest_atom_but_H_ang": [0.73, -1.04, 0.73, -1.04], "largest_move_of_a_slab_atom_but_H_ang": 0.78, "bader_charge_e": 1.33, "atoms'_Hirshfeld_moments_muB": [0.0, 0.0, 0.0, 0.0], "moment_of_the_cell_muB": 0.0, "highest_filled_and_lowest_empty_level_on_the_mesh_from_the_vacuum_eV": [-5.03, -4.68], "binding_within_the_cluster_lifted_off_and_frozen_eV": 11.53, "binding_of_that_frozen_cluster_to_the_slab_eV": 14.05, "distance_to_its_periodic_image_ang": 9.0, "atoms_from_its_middle_ang": ["W 0.86 -0.86 0.88", "W 1.03 1.03 -0.88", "W -0.86 0.86 0.88", "W -1.03 -1.03 -0.88"], "nearest_slab_atoms_ang": ["Si 0.00 0.00 -2.95", "Si 0.51 -3.19 -0.06", "Si -0.51 3.19 -0.06", "Si -3.19 0.51 -0.06", "Si 3.19 -0.51 -0.06", "Si -1.46 1.46 -1.56", "Si 1.46 -1.46 -1.56", "Si -2.75 -2.75 -2.52", "Si 2.75 2.75 -2.52", "Si -4.20 -1.30 -1.27", "Si 4.20 1.30 -1.27", "Si 1.30 4.20 -1.27", "Si -1.30 -4.20 -1.27", "Si -1.45 -1.45 -4.07", "Si 1.45 1.45 -4.07"]}, "heaped": {"shape": "three-dimensional", "raised_atoms": 2, "distances_between_neighbours_ang": [2.39, 2.48, 2.51, 2.51, 2.8, 2.84], "each_atom's_nearest_in_the_slab_ang": ["Si 2.47, Si 2.49, Si 2.56", "Si 2.43, Si 2.49, Si 2.55", "Si 2.47, Si 2.55, Si 2.58, Si 2.65", "Si 2.71"], "heights_over_the_clean_slab's_highest_atom_but_H_ang": [0.66, 0.67, -1.37, 1.03], "largest_move_of_a_slab_atom_but_H_ang": 0.91, "atoms'_Hirshfeld_moments_muB": [0.1, 0.2, -0.3, 0.0], "moment_of_the_cell_muB": 0.0, "highest_filled_and_lowest_empty_level_on_the_mesh_from_the_vacuum_eV": [-4.81, -4.52], "binding_within_the_cluster_lifted_off_and_frozen_eV": 11.79, "binding_of_that_frozen_cluster_to_the_slab_eV": 12.7, "distance_to_its_periodic_image_ang": 8.4, "atoms_from_its_middle_ang": ["W 1.52 -0.16 0.41", "W -0.36 1.51 0.43", "W -0.46 -0.39 -1.62", "W -0.70 -0.95 0.78"], "nearest_slab_atoms_ang": ["Si -2.65 1.23 -0.32", "Si 2.09 -0.68 -1.93", "Si 0.80 0.85 -3.35", "Si -0.78 2.11 -1.95", "Si 1.23 -2.55 -0.25", "Si 0.25 3.84 -0.42", "Si 3.92 0.25 -0.37", "Si -2.04 -2.03 -2.98", "Si -0.68 -0.63 -4.47", "Si -0.53 -3.37 -1.65", "Si -3.44 -0.53 -1.72"]}, "reacted": {"shape": "planar", "distances_between_neighbours_ang": [2.48, 2.79, 2.93, 3.15], "each_atom's_nearest_in_the_slab_ang": ["Si 2.49, Si 2.55, Si 2.60, Si 2.65, Si 2.67, Si 2.72", "Si 2.44, Si 2.44, Si 2.53, Si 2.54, Si 2.56, Si 2.61", "Si 2.40, Si 2.42, Si 2.55, Si 2.56, Si 2.62, Si 2.70", "Si 2.40, Si 2.43, Si 2.44, Si 2.49"], "heights_over_the_clean_slab's_highest_atom_but_H_ang": [-1.38, -0.52, -0.49, 0.25], "slab_bonds_parted": {"Si–Si": 7}, "largest_move_of_a_slab_atom_but_H_ang": 2.55, "atoms'_Hirshfeld_moments_muB": [0.0, 0.0, 0.0, 0.0], "moment_of_the_cell_muB": 0.0, "highest_filled_and_lowest_empty_level_on_the_mesh_from_the_vacuum_eV": [-5.0, -4.64], "distance_to_its_periodic_image_ang": 6.5, "atoms_from_its_middle_ang": ["W -1.06 -1.93 -0.85", "W 0.65 0.29 0.02", "W 2.71 2.17 0.05", "W -2.30 -0.53 0.78"], "nearest_slab_atoms_ang": ["Si 3.03 2.19 -2.33", "Si -1.50 1.17 -0.72", "Si 2.22 4.41 -0.74", "Si -4.29 0.87 0.68", "Si -0.21 -1.46 1.62", "Si 0.39 -0.36 -2.32", "Si -3.83 -1.69 -0.80", "Si -2.61 -3.27 -2.26", "Si 0.23 2.79 0.17", "Si 4.63 0.79 -0.90", "Si 0.52 -3.43 0.49", "Si 3.04 -0.47 0.49", "Si 1.61 -1.92 -0.98", "Si 5.23 2.71 0.50", "Si -1.09 -4.65 -0.83", "Si -1.15 -1.81 -3.59"]}}, "states_in_HSE06+D3(BJ)": {"flat": {"moment_of_the_cell_muB": 0.0, "highest_filled_and_lowest_empty_level_on_the_mesh_from_the_vacuum_eV": [-5.16, -4.56]}, "heaped": {"moment_of_the_cell_muB": -2.0, "highest_filled_and_lowest_empty_level_on_the_mesh_from_the_vacuum_eV": [-4.92, -4.32]}, "clean slab": {"band_edges_from_the_vacuum_on_a_2x2_mesh_through_Gamma_eV": [-5.52, -4.79]}}, "lone_adatom": {"binding_against_the_free_atom_eV": {"r²SCAN+rVV10": 5.86, "PBEsol": 6.91, "HSE06+D3(BJ)": 5.56}, "in_r²SCAN+rVV10": {"each_atom's_nearest_in_the_slab_ang": ["Si 2.35, Si 2.35, Si 2.42, Si 2.42, Si 2.46, Si 2.46"], "heights_over_the_clean_slab's_highest_atom_but_H_ang": [-0.3], "largest_move_of_a_slab_atom_but_H_ang": 0.56, "bader_charge_e": 0.0, "atoms'_Hirshfeld_moments_muB": [0.0], "moment_of_the_cell_muB": 0.0, "highest_filled_and_lowest_empty_level_on_the_mesh_from_the_vacuum_eV": [-4.94, -4.49]}}, "free_atom's_unpaired_electrons": {"r²SCAN+rVV10": 6.0, "PBEsol": 6.0, "rev-vdW-DF2": 6.0, "HSE06+D3(BJ)": 6.0}, "bulk_metal_cohesive_energy_eV": {"r²SCAN+rVV10": 8.35, "PBEsol": 9.14, "rev-vdW-DF2": 8.73}, "clean_slab_in_r²SCAN+rVV10": {"band_edges_from_the_vacuum_on_a_2x2_mesh_through_Gamma_eV": [-5.36, -4.98]}, "other_runs": "Those of the lone adatom, the clean slab and the other references are in this pair's record of two atoms, and each smaller cluster's in its own.", "notes_on_the_results": {"doubts": ["An atom of the flat cluster of 3 lies 1.1 Å below the slab's highest atom but H, and so in the surface or a hollow of it.", "Under the heaped cluster of 3, a slab atom over 4.5 Å away moved by 0.8 Å, so its energy may include a change of the surface itself.", "An atom of the heaped cluster of 3 lies 1.4 Å below the slab's highest atom but H, and so in the surface or a hollow of it.", "An atom of the flat cluster lies 1.0 Å below the slab's highest atom but H, and so in the surface or a hollow of it.", "An atom of the heaped cluster lies 1.4 Å below the slab's highest atom but H, and so in the surface or a hollow of it.", "The lone adatom is only metastable. A separate search found one that stretches or opens a bond of the surface, and is more strongly bound by 1.58 eV in r²SCAN+rVV10 (21% of its binding).", "With 4 W, a heaped structure that was about 0.8 eV lower on the rough settings didn't keep that form as it was relaxed further. So the heaped one that is left lies high, and the energies that would rest on it are left out.", "With 2, 3 and 4 W a reacted structure lies lower in r²SCAN+rVV10, so the intact ones that the energies use are only metastable.", "The program questioned the state or energy of the lone adatom in HSE06+D3(BJ) (dispersion_reference_change) and the clean slab in HSE06+D3(BJ) (dispersion_reference_change)."]}, "run_times": ["relaxations with a learned potential, and not DFT, 5 runs (76 atoms): 1 to 15 s each on one shared H100.", "search for a cluster's structures on the learned potential PET-MAD-S v1.6.0 (76 atoms): 1,149 s on 8 vCPUs (AMD EPYC).", "search for a cluster's structures on the learned potential PET-OMat-S v1.0.0 (76 atoms): 370 s on 8 vCPUs (AMD EPYC).", "r²SCAN+rVV10 points of a first look at a cluster, in the DFT code, 7 runs (76 atoms): 168 to 282 s each on 8 vCPUs (AMD EPYC).", "r²SCAN+rVV10 points of a first look at a cluster (first steps chosen on PET-OMat-S v1.0.0, corrected to them), in the DFT code, 5 runs (76 atoms): 239 to 333 s each on 8 vCPUs (AMD EPYC, Intel Xeon).", "r²SCAN+rVV10 points of a first look at a cluster (first steps chosen on PET-MAD-S v1.6.0, corrected to them), in the DFT code, 10 runs (76 atoms): 146 to 406 s each on 8 vCPUs (AMD EPYC, Intel Xeon).", "r²SCAN+rVV10 points that relax a cluster (first steps chosen on PET-MAD-S v1.6.0, corrected to them), in the DFT code, 3 runs (76 atoms): 228 to 390 s each on 8 vCPUs (AMD EPYC).", "r²SCAN+rVV10 points that relax a cluster, in the DFT code (76 atoms): 34 s on 8 vCPUs (AMD EPYC).", "r²SCAN+rVV10 points that relax a cluster (first steps chosen on PET-OMat-S v1.0.0, corrected to them), in the DFT code, 2 runs (76 atoms): 162 to 167 s each on 8 vCPUs (AMD EPYC, Intel Xeon).", "r²SCAN+rVV10 points that relax a cluster, with the search for lower states, in the DFT code (76 atoms): 293 s on 16 vCPUs (AMD EPYC).", "r²SCAN+rVV10 points that relax a cluster, with the search for lower states (first steps chosen on PET-MAD-S v1.6.0, corrected to them), in the DFT code (76 atoms): 865 s on 16 vCPUs (AMD EPYC).", "r²SCAN+rVV10 points that relax a cluster, with the search for lower states (first steps chosen on PET-OMat-S v1.0.0, corrected to them), in the DFT code, 2 runs (76 atoms): 273 to 318 s each on 16 vCPUs (AMD EPYC).", "search for a cluster's structures at the lone adatom's depth, on the learned potential PET-MAD-S v1.6.0, 2 runs (76 atoms): 129 to 144 s each on 16 vCPUs (AMD EPYC).", "search for a cluster's structures at the lone adatom's depth, on the learned potential PET-OMat-S v1.0.0, 2 runs (76 atoms): 76 to 108 s each on 16 vCPUs (Intel Xeon).", "r²SCAN+rVV10 points of a first look at a cluster (first steps chosen on PET-MAD-S v1.6.0, corrected to them), in the DFT code, 3 runs (76 atoms): 23 to 28 s each on one H100.", "r²SCAN+rVV10 points of a first look at a cluster (first steps chosen on PET-OMat-S v1.0.0, corrected to them), in the DFT code, 3 runs (76 atoms): 20 to 23 s each on one H100.", "PBEsol points that relax a cluster, with the search for lower states, in the DFT code (76 atoms): 149 s on 16 vCPUs (AMD EPYC).", "rev-vdW-DF2 points that relax a cluster, with the search for lower states, in the DFT code (76 atoms): 163 s on 16 vCPUs (AMD EPYC).", "HSE06+D3(BJ) single point of a cluster on its slab, with the search for lower states, in the DFT code, 2 runs (76 atoms): 47 to 59 s each on one H200.", "r²SCAN+rVV10 single points of a cluster lifted off its slab, with the search for lower states, in the DFT code, 2 runs (4 atoms): 331 to 357 s each on 8 vCPUs (AMD EPYC).", "PBEsol points that relax a cluster, with the search for lower states (first steps chosen on PET-OMat-S v1.0.0, corrected to them), in the DFT code (76 atoms): 301 s on 16 vCPUs (AMD EPYC).", "rev-vdW-DF2 points that relax a cluster, with the search for lower states (first steps chosen on PET-OMat-S v1.0.0, corrected to them), in the DFT code (76 atoms): 291 s on 16 vCPUs (AMD EPYC)."]}